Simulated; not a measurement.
{"series": "Si at the Σ7 (321)[-111] symmetric tilt boundary of fcc metals", "what_changes": "the host", "about": "These values are gathered from the members' own records, and the series may have further members that aren't given here. A pair of members is compared in the methods that have both. The methods disagree on it if two put it in opposite orders, each by more than any stated margin, and it's otherwise too close to tell if one is within that margin. Signs are counted likewise. A percentage is null where the mean size is within the margin. Agreement between methods doesn't show that they're right.", "quantities": [{"quantity": "segregation energy, in eV: the guest's lowest form at the boundary less its lowest in the bulk, so negative where it's bound", "methods_and_checks": ["r²SCAN relaxations, from a learned potential's search, with the other methods as single points on those structures, scaled to their own lattices. They're at 0 K, with one guest in a small periodic cell. In our tests on 14 cases in metals, twice the area moved the lowest segregation energy by 0.04 eV on average (6% of the mean size, and at most 0.20 eV), and the change in the work of separation by 0.05 eV on average (5% of the mean size, and at most 0.39 eV). Harder searches on other potentials found a form over 0.05 eV lower, in the bulk or at the boundary, in none of 40 random cases, and on the faces in 1 of 40. This sort missed its lab check, of segregation energies in metals. Differences between guests' enthalpies in one metal were off by 0.43 eV, or 139% of their measured size. The median of three of our higher-energy boundaries stood for a polycrystal. Ours is the lowest site's energy at 0 K, while a measurement is made hot, and averages over many sites."], "members": [{"member": "Cu", "r²SCAN": -0.39, "PBEsol": -0.39, "RPBE": -0.38}, {"member": "Rh", "r²SCAN": -0.86, "PBEsol": -0.9, "RPBE": -0.85}, {"member": "Ir", "r²SCAN": -0.91, "PBEsol": -0.96, "RPBE": -0.9}], "agreement": {"margin": 0.05, "all methods": {"on_each_member's_sign": {"agree": 3, "disagree": 0}, "on_each_pair's_order": {"agree": 2, "disagree": 0, "too_close_to_tell": 1}}, "PBEsol against r²SCAN": {"on_each_member's_sign": {"agree": 3, "disagree": 0}, "on_each_pair's_order": {"agree": 2, "disagree": 0, "too_close_to_tell": 1}, "mean_difference": -0.03, "mean_absolute_difference_as_percent_of_the_mean_size": 4.2, "mean_absolute_difference_in_changes_between_members_as_percent_of_their_mean_size": 9.6}, "RPBE against r²SCAN": {"on_each_member's_sign": {"agree": 3, "disagree": 0}, "on_each_pair's_order": {"agree": 2, "disagree": 0, "too_close_to_tell": 1}, "mean_difference": 0.01, "mean_absolute_difference_as_percent_of_the_mean_size": 1.4, "mean_absolute_difference_in_changes_between_members_as_percent_of_their_mean_size": 0.0}}}, {"quantity": "change in the ideal work of separation, in eV for each guest, when the boundary is parted into two free faces, with the guest in its lowest form on or just under either face", "methods_and_checks": ["r²SCAN relaxations, from a learned potential's search, with the other methods as single points on those structures, scaled to their own lattices. They're at 0 K, with one guest in a small periodic cell. In our tests on 14 cases in metals, twice the area moved the lowest segregation energy by 0.04 eV on average (6% of the mean size, and at most 0.20 eV), and the change in the work of separation by 0.05 eV on average (5% of the mean size, and at most 0.39 eV). Harder searches on other potentials found a form over 0.05 eV lower, in the bulk or at the boundary, in none of 40 random cases, and on the faces in 1 of 40. This sort passed its lab check, of the sign of a guest's effect on cohesion in metals. Most of those measurements are loose, and the size of the change is unchecked."], "members": [{"member": "Cu", "r²SCAN": -0.02, "PBEsol": 0.04, "RPBE": 0.12}, {"member": "Rh", "note": "In r²SCAN, on the faces, the cell without the guest is magnetic, which may be an artefact.", "r²SCAN": -0.25, "PBEsol": -0.32, "RPBE": -0.18}, {"member": "Ir", "r²SCAN": -1.12, "PBEsol": -1.13, "RPBE": -0.95}], "agreement": {"margin": 0.05, "all methods": {"on_each_member's_sign": {"agree": 2, "disagree": 0, "too_close_to_tell": 1}, "on_each_pair's_order": {"agree": 3, "disagree": 0}}, "PBEsol against r²SCAN": {"on_each_member's_sign": {"agree": 2, "disagree": 0, "too_close_to_tell": 1}, "on_each_pair's_order": {"agree": 3, "disagree": 0}, "mean_difference": -0.00667, "mean_absolute_difference_as_percent_of_the_mean_size": 10.1, "mean_absolute_difference_in_changes_between_members_as_percent_of_their_mean_size": 11.8}, "RPBE against r²SCAN": {"on_each_member's_sign": {"agree": 2, "disagree": 0, "too_close_to_tell": 1}, "on_each_pair's_order": {"agree": 3, "disagree": 0}, "mean_difference": 0.127, "mean_absolute_difference_as_percent_of_the_mean_size": 27.3, "mean_absolute_difference_in_changes_between_members_as_percent_of_their_mean_size": 9.1}}}]}